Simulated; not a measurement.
{"reaction": "TaH3Cp2 + CH3OH → TaH3(CH3O)Cp + CpH", "what": "Protolysis in the gas: the CH3O of CH3OH takes the place of Cp on Ta, and that leaves with its H.", "abbreviations": {"CpH": "cyclopentadiene, C5H6", "Cp": "cyclopentadienyl, C5H5"}, "about": "One reaction of two uncharged molecules in the gas. The first is a precursor for atomic layer or chemical vapour deposition, a fragment of one or the product of its earlier exchanges, and the other a co-reactant, etchant, by-product or radical that it may meet. Such reactions run where doses overlap, and are only analogues of those on a surface. The reaction was listed by rule, so the same pair may react faster in another way, and its molecules may never have been made. Each is taken as a monomer, though some, such as BH3 and many of Al's, dimerise. Formulas show which atoms are joined, and no multiple bonds.", "method": {"program": "PySCF 2.15.1, in Gaussian basis sets with density fitting. Elements beyond Kr have scalar-relativistic core potentials, and lighter ones no relativity.", "search": "The learned potential OrbMol-v2 searched each molecule's shapes, conformers and spins. It sought the path from random guesses with the bonds half made, and by drawing the free molecules together, and followed each saddle down on both sides. Isomers of one complex are taken to interconvert freely.", "structures": "The lowest few forms of each molecule and the lowest path's saddles were relaxed in ωB97X-D3(BJ), in def2-TZVP with def2-SVP on C and H. So were that path's intermediates, and the reactants' complex and the deepest one where the potential binds them by over 34 kJ/mol, in one whole spin. That functional also gave the harmonic vibrations (by finite differences), the dipoles, the Mayer bond orders and the Hirshfeld charges, whose free atoms are spherical, spin-restricted Hartree–Fock ones.", "energies": "Single points on those structures in def2-TZVPD, with no counterpoise correction. ωB97M-V is the main method, and each molecule has the spin that is lowest in it. Open shells are unrestricted, and so is a singlet saddle, pair's complex or molecule with a partly filled d shell, where ωB97X-D3(BJ) finds that lower. Those states were tested for stability only in that functional, from which the others start. The d⁰ molecules of Cr, Ru and Os were tested too, unless a doubt says otherwise, but are taken as open shells only where all four functionals prefer that by 8 kJ/mol or more, since exact exchange favours it. Other singlet molecules are restricted and untested. r²SCAN has no exact exchange, and usually puts barriers too low. Spin–orbit coupling is left out, but for the levels of free O, OH and halogen atoms, which are from separate first-order PBE0 runs in our DFT code.", "thermal_terms": "Ideal gases at 1 bar, of rigid rotors with unscaled harmonic vibrations, each in one conformer. The entropy of modes under about 100 cm⁻¹ is damped by Grimme's formula. All the methods share these terms.", "rates": "Transition-state theory from the free reactants over each saddle, with Eckart's tunnelling. That is in series with their meeting, as hard spheres 5 Å across, and with the products' parting, by detailed balance with such a meeting (or for a single product, with its falling apart at kT/h). They're forward rates, in the limit of high pressure, with any complex in a steady state. An error of 10 kJ/mol changes one eightfold at 300 °C. The shared entropies' error can be tenfold too, and isn't in the spread."}, "known_errors": ["Against measurements on small molecules, ωB97M-V missed three of our five marks. Its reaction enthalpies are off by 7 kJ/mol on average (8%) in 27 cases with no transition metal, which passed, and by 20 (24%) in 14 with one, which missed. Its 16 rates of abstraction are off threefold on average, which passed. Its 12 other rates are off twentyfold, and their changes between like cases by 106%, which missed. The worst are its only two of transition metals: Ti(NMe2)4 with NH3 is ten million times too slow, for no known reason, and Fe(CO)4 with H2, which changes spin, 20,000 times too fast. Its 20 activation energies are off by 7 kJ/mol (42%), which missed. In that order CCSD(T), which lacks that Ti case, is off by 6%, 16%, elevenfold, eightfold and 21%. Four more cases have no calculated rate. Nearly all the rates are of silanes and germanes, and none is of Mo, W, Ru, Rh or Ir, nor of an exchange between centres, a silylation, an addition to an oxo or a transfer of O.", "In 47 random cases with a rate, most of them small, a separate search from other random starts gave one over ten times higher in 1 (2%), by 300,000 times, and over ten times lower in 2.", "DFT refines only the potential's lowest saddle for a stage, unless that fails. "], "molecules": {"TaH3Cp2": {"spin": "singlet", "reacting_bonds": ["Ta–C 2.38 Å, order 0.42; summed over that group's 5 donor atoms, 2.00"], "charges_e": ["Ta +0.25"], "dipole_D": 2.84, "symmetry_number": 2}, "CH3OH": {"spin": "singlet", "reacting_bonds": ["H–O 0.96 Å, order 0.98"], "dipole_D": 1.78, "symmetry_number": 1}, "TaH3(CH3O)Cp": {"spin": "singlet", "reacting_bonds": ["Ta–O 1.87 Å, order 1.16"], "charges_e": ["Ta +0.41"], "dipole_D": 3.37, "symmetry_number": 1}, "CpH": {"spin": "singlet", "reacting_bonds": ["H–C 1.11 Å, order 0.92"], "dipole_D": 0.49, "symmetry_number": 2}}, "reaction_enthalpy_at_298_K_kJ_mol": {"ωB97M-V": 74.3, "PW6B95-D3(BJ)": 85.0, "PBE0-D3(BJ)": 83.2, "r²SCAN-D4": 64.9, "range": "20.1 kJ/mol, 26% of their mean size", "signs": "agree"}, "of_which_zero_point_kJ_mol": -8.3, "reaction_entropy_at_298_K_J_mol_K": 43.0, "ωB97M-V_reaction_free_energy_at_1_bar_kJ_mol": {"100 °C": 58.7, "200 °C": 55.0, "300 °C": 51.5, "400 °C": 48.0}, "paths": [{"whole_spin": "singlet", "tries": 160, "path": "The lowest found. A lower one may exist.", "stages": [{"saddle_between": "the reactants' complex and the products' complex, by descents on the potential, whose saddle is like this one", "imaginary_mode_cm-1": "1048i", "enthalpy_over_the_free_reactants_at_298_K_kJ_mol": {"ωB97M-V": 138.8, "PW6B95-D3(BJ)": 142.4, "PBE0-D3(BJ)": 131.8, "r²SCAN-D4": 111.0, "range": "31.4 kJ/mol, 24% of their mean size", "signs": "agree"}, "of_which_zero_point_kJ_mol": -10.3, "entropy_at_298_K_J_mol_K": -147.2, "parting": ["Ta–C 2.71 Å, order 0.27; summed over that group's 5 donor atoms, 0.57", "H–O 1.30 Å, order 0.33"], "forming": ["Ta–O 2.01 Å, order 0.72", "H–C 1.33 Å, order 0.55"], "charge_on_the_first_reactants_atoms_e": -0.04, "structure_Å": "Ta 0.00 0.00 0.00; C -1.66 1.43 1.59; H -2.52 1.11 1.00; C -1.06 0.73 2.72; H -1.33 -0.27 3.08; C -0.12 1.56 3.29; H 0.53 1.31 4.13; C -0.04 2.78 2.50; H 0.43 3.71 2.83; C -1.10 2.70 1.53; H -1.34 3.46 0.78; C -1.92 -1.40 0.45; H -2.71 -1.08 1.12; C -0.74 -2.10 0.83; H -0.47 -2.40 1.84; C 0.01 -2.37 -0.35; H 0.94 -2.93 -0.40; C -0.68 -1.79 -1.45; H -0.37 -1.82 -2.49; C -1.88 -1.20 -0.95; H -2.64 -0.70 -1.55; H 0.69 0.15 -1.58; H 1.58 -0.70 -0.25; H -0.84 1.00 -1.17; C 2.63 1.66 0.48; H 2.92 2.58 1.00; H 3.21 0.81 0.88; H 2.85 1.77 -0.59; O 1.24 1.44 0.66; H 0.73 2.22 1.57"}]}], "rates": {"°C": [100, 200, 300, 400], "log10_rate_constant_cm3_per_molecule_and_s": {"ωB97M-V": [-33.3, -29.2, -26.5, -24.5], "PW6B95-D3(BJ)": [-33.8, -29.6, -26.8, -24.8], "PBE0-D3(BJ)": [-32.3, -28.4, -25.8, -24.0], "r²SCAN-D4": [-29.4, -26.1, -23.9, -22.4], "range": [4.4, 3.5, 2.9, 2.4]}, "ωB97M-V_log10_chance_per_collision": [-23.9, -19.9, -17.2, -15.3], "ωB97M-V_limited_at_300_°C_by": "a saddle", "ωB97M-V_tunnelling_factor_at_the_highest_saddle": [2.2, 1.6, 1.4, 1.3]}, "run_times": ["search over shapes, conformers and spins, with the learned potential OrbMol-v2, 4 runs (6 to 24 atoms): 12 to 188 s each on 4 vCPUs (AMD EPYC).", "ωB97X-D3(BJ) relaxations and vibrations, and single points in four functionals, in PySCF, 2 runs (19 to 24 atoms): 743 to 2,384 s each on 8 vCPUs (AMD EPYC).", "ωB97X-D3(BJ) relaxations and vibrations, and single points in four functionals, in PySCF, 2 runs (6 to 11 atoms): 31 to 154 s each on 4 vCPUs (AMD EPYC).", "search for a reaction's path, with the learned potential OrbMol-v2, 2 runs (30 atoms): 1,958 to 2,052 s each on 16 vCPUs (AMD EPYC).", "ωB97X-D3(BJ) saddle search and vibrations, and single points in four functionals, in PySCF (30 atoms): 2,539 s on 16 vCPUs (AMD EPYC)."]}